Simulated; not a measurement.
{"series": "Adsorption of the methylaluminium chlorides on bare C54-TiSi₂(001)", "what_changes": "the number of Cl", "about": "These values are gathered from the members' own records, and the series may have further members that aren't given here. A pair of members is compared in the methods that have both. The methods disagree on it if two put it in opposite orders, each by more than any stated margin, and it's otherwise too close to tell if one is within that margin. Signs are counted likewise. A percentage is null where the mean size is within the margin. Agreement between methods doesn't show that they're right.", "quantities": [{"quantity": "adsorption energy, in eV", "methods_and_checks": ["Plane-wave PAW DFT, with one adsorbate in a periodic slab's cell. A learned potential proposed the poses, r²SCAN+rVV10 relaxed the best, and the other functionals took its lowest structure, which they relaxed again on metals and left as it was elsewhere, so another form may be lower in them. Each value is for the lowest structure found in which the adsorbate stays whole, counted from the clean slab and the free adsorbate, and is negative for binding. A member that reacted in every start, or in effect in its lowest structure, is missing. Reactions weren't searched for and no barrier was calculated, so a member with no remark on a lower product may be only metastable too. Members can also differ in their cell, as each one's coverage shows, and unlike surfaces in their slab's thickness and in how fully they're ended."], "members": [{"member": "AlMe3", "note": "0.6 per nm²; C bonded to the surface's Ti at 2.35 Å, with 2 Si–Si and 2 Si–Ti bonds of the slab opened; counted from a metastable form of the clean slab; counted from the monomer, though its vapour can be largely dimers; its class is unchecked against measurements", "r²SCAN+rVV10": -1.95, "rev-vdW-DF2": -1.71}, {"member": "AlMe2Cl", "note": "0.6 per nm²; Cl bonded to the surface's Ti at 2.53 Å; counted from a metastable form of the clean slab; counted from the monomer, though its vapour can be largely dimers; the search also met a lower product of a reaction, at -2.40 eV in r²SCAN+rVV10; its class is unchecked against measurements", "r²SCAN+rVV10": -2.2, "rev-vdW-DF2": -2.06}, {"member": "AlMeCl2", "note": "0.6 per nm²; Cl bonded to the surface's Ti at 2.53 Å; counted from a metastable form of the clean slab; counted from the monomer, though its vapour can be largely dimers; the search also met a lower product of a reaction, at -2.73 eV in r²SCAN+rVV10; its class is unchecked against measurements", "r²SCAN+rVV10": -2.61, "rev-vdW-DF2": -2.49, "optB88-vdW": -2.56}, {"member": "AlCl3", "note": "0.6 per nm²; Cl bonded to the surface's Ti at 2.47 Å, with 2 Si–Si and 2 Si–Ti bonds of the slab opened; counted from a metastable form of the clean slab; counted from the monomer, though its vapour can be largely dimers; the search also met a lower product of a reaction, at -3.14 eV in r²SCAN+rVV10; its class is unchecked against measurements", "r²SCAN+rVV10": -3.02, "rev-vdW-DF2": -2.84, "optB88-vdW": -2.94}], "agreement": {"margin": 0.05, "all methods": {"on_each_member's_sign": {"agree": 4, "disagree": 0}, "on_each_pair's_order": {"agree": 6, "disagree": 0}}, "rev-vdW-DF2 against r²SCAN+rVV10": {"on_each_member's_sign": {"agree": 4, "disagree": 0}, "on_each_pair's_order": {"agree": 6, "disagree": 0}, "mean_difference": 0.17, "mean_absolute_difference_as_percent_of_the_mean_size": 7.0, "mean_absolute_difference_in_changes_between_members_as_percent_of_their_mean_size": 11.0}, "optB88-vdW against r²SCAN+rVV10": {"on_each_member's_sign": {"agree": 2, "disagree": 0}, "on_each_pair's_order": {"agree": 1, "disagree": 0}, "mean_difference": 0.065, "mean_absolute_difference_as_percent_of_the_mean_size": 2.3, "mean_absolute_difference_in_changes_between_members_as_percent_of_their_mean_size": 7.3}}}]}